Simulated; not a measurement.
{"series": "The ideal strength of bcc crystals in biaxial tension in (1 1 0)", "what_changes": "the crystal", "about": "These values are gathered from the members' own records, and the series may have further members that aren't given here. A pair of members is compared in the methods that have both. The methods disagree on it if two put it in opposite orders, each by more than any stated margin, and it's otherwise too close to tell if one is within that margin. Signs are counted likewise. A percentage is null where the mean size is within the margin. Agreement between methods doesn't show that they're right.", "quantities": [{"quantity": "the peak stress, in GPa", "methods_and_checks": ["The ideal strength is the first peak of the true stress against the engineering strain, along a path that keeps the cell's periodicity and the symmetry that the load leaves. It is an upper bound for a crystal with no defects, and real ones usually fail far below it. Each functional followed its own path in VASP 6.6.1 (a patched build). Values of this sort haven't been checked against measurements."], "members": [{"member": "bcc Mo", "r2SCAN": 23.2, "PBEsol": 23.8, "RPBE": 21.4}, {"member": "bcc Ta", "note": "In r²SCAN the path becomes unstable at about 6.8% strain and 11.5 GPa, which is 73% of its highest stress, by a soft phonon at q = (0.5, 0.5, 0). Beyond that the crystal would leave this path. It may fail there, or turn into a less symmetric form that carries more, which wasn't followed.", "r2SCAN": 15.9, "PBEsol": 16.2, "RPBE": 14.9}, {"member": "bcc W", "note": "In r²SCAN the path becomes unstable at about 9.6% strain and 29.9 GPa, which is 99% of its highest stress, by a long elastic wave that runs along about (-0.7, 0, 0.7) in x, y and z and moves the atoms along (0.7, 0, 0.7). Beyond that the crystal would leave this path. It may fail there, or turn into a less symmetric form that carries more, which wasn't followed.", "r2SCAN": 30.2, "PBEsol": 30.2, "RPBE": 27.5}], "agreement": {"margin": 0.2, "all methods": {"on_each_member's_sign": {"agree": 3, "disagree": 0}, "on_each_pair's_order": {"agree": 3, "disagree": 0}}, "PBEsol against r2SCAN": {"on_each_member's_sign": {"agree": 3, "disagree": 0}, "on_each_pair's_order": {"agree": 3, "disagree": 0}, "mean_difference": 0.3, "mean_absolute_difference_as_percent_of_the_mean_size": 1.3, "mean_absolute_difference_in_changes_between_members_as_percent_of_their_mean_size": 4.2}, "RPBE against r2SCAN": {"on_each_member's_sign": {"agree": 3, "disagree": 0}, "on_each_pair's_order": {"agree": 3, "disagree": 0}, "mean_difference": -1.83, "mean_absolute_difference_as_percent_of_the_mean_size": 7.9, "mean_absolute_difference_in_changes_between_members_as_percent_of_their_mean_size": 11.9}}}, {"quantity": "the strain at the peak, in per cent", "methods_and_checks": ["The ideal strength is the first peak of the true stress against the engineering strain, along a path that keeps the cell's periodicity and the symmetry that the load leaves. It is an upper bound for a crystal with no defects, and real ones usually fail far below it. Each functional followed its own path in VASP 6.6.1 (a patched build). Values of this sort haven't been checked against measurements."], "members": [{"member": "bcc Mo", "r2SCAN": 9.4, "PBEsol": 10.0, "RPBE": 10.0}, {"member": "bcc Ta", "note": "In r²SCAN the path becomes unstable at about 6.8% strain and 11.5 GPa, which is 73% of its highest stress, by a soft phonon at q = (0.5, 0.5, 0). Beyond that the crystal would leave this path. It may fail there, or turn into a less symmetric form that carries more, which wasn't followed.", "r2SCAN": 12.0, "PBEsol": 12.0, "RPBE": 12.0}, {"member": "bcc W", "note": "In r²SCAN the path becomes unstable at about 9.6% strain and 29.9 GPa, which is 99% of its highest stress, by a long elastic wave that runs along about (-0.7, 0, 0.7) in x, y and z and moves the atoms along (0.7, 0, 0.7). Beyond that the crystal would leave this path. It may fail there, or turn into a less symmetric form that carries more, which wasn't followed.", "r2SCAN": 10.0, "PBEsol": 10.8, "RPBE": 10.8}], "agreement": {"margin": 2.0, "all methods": {"on_each_member's_sign": {"agree": 3, "disagree": 0}, "on_each_pair's_order": {"agree": 0, "disagree": 0, "too_close_to_tell": 3}}, "PBEsol against r2SCAN": {"on_each_member's_sign": {"agree": 3, "disagree": 0}, "on_each_pair's_order": {"agree": 0, "disagree": 0, "too_close_to_tell": 3}, "mean_difference": 0.467, "mean_absolute_difference_as_percent_of_the_mean_size": 4.5, "mean_absolute_difference_in_changes_between_members_as_percent_of_their_mean_size": null}, "RPBE against r2SCAN": {"on_each_member's_sign": {"agree": 3, "disagree": 0}, "on_each_pair's_order": {"agree": 0, "disagree": 0, "too_close_to_tell": 3}, "mean_difference": 0.467, "mean_absolute_difference_as_percent_of_the_mean_size": 4.5, "mean_absolute_difference_in_changes_between_members_as_percent_of_their_mean_size": null}}}]}